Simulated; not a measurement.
{"property": "how strain changes a point defect's energies", "host": "4H-SiC", "formula": "SiC", "defect": "Hg on a site of Si", "symbol": "Hg_Si", "method": "Plane-wave PAW DFT, in a supercell of 400 sites with one k-point at Γ, Gaussian smearing of 0.01 eV and no symmetry, at 0 K and without vibrations, dispersion or spin–orbit coupling. Each charge starts from its own lowest site, structure and spin, which a search of many sites, rebonded shapes and random moves had found in r²SCAN and HSE06, without strain. HSE06 relaxed the atoms to 0.005 eV/Å without strain, and to 0.01 at each strain of the series. DD-r²SCAN and r²SCAN each moved the atoms again, without strain. Each method has its own lattice and elastic constants, and its cutoff's middle is 390 eV in HSE06, 450 eV in DD-r²SCAN and 450 eV in r²SCAN. DD-r²SCAN is a dielectric-dependent global hybrid on r²SCAN, whose 15.1% of exact exchange is the inverse of r²SCAN's optical permittivity. G₀W₀ gives only the slope of the host's gap, on r²SCAN's orbitals and lattice and among 6×6×2 k-points. Each relaxed cell was searched for lower electronic states, with an open shell's net spin held. A strained one starts from the unstrained structure and magnetic order, so another form may come lower under strain. Dipoles come from the stress less the perfect supercell's, averaged over the defect's own symmetry. Charged formation energies have Kumagai and Oba's correction, with r²SCAN's static permittivity and its slope in the strain. Their dipoles take the band edge's own slope, in place of the program's estimated offset.", "known_error": "Against measurements, and as a share of their mean size, HSE06 missed the volumes of 12 dopants in Si, Ge, GaAs and diamond by 20% on average, the pressure shifts of 16 levels in Si, Ge, GaAs and InP by 19%, and the traceless dipoles of 6 defects in Si and diamond by 26%, with every clear sign right. Most of those levels' shifts are largely the band's own. No other host was checked, and so no oxide or nitride.", "definitions": "Strain and stress are positive in tension. The conventional cell's a lies along x and its b in the plane of x and y, and tensors are listed as xx, yy, zz, yz, xz and xy. The elastic dipole is minus the formation energy's slope in the strain, with the atoms' chemical potentials fixed. The relaxation volume is that energy's slope in the pressure, where 1 Å³ is 6.24 meV/GPa. It's the crystal's change of volume at a fixed number of sites. An atom's listed neighbours are only its nearest, and may leave out bonds that are over about a tenth longer. A charged defect's values depend on where its electrons go, and have the Fermi level tied to the valence band's top unless they name the conduction band. Where a strain splits either edge, dipoles and slopes take its mean, while the series takes the highest valence state and the lowest conduction one. Under biaxial strain the crystal is a film on the named plane with a free face, and under uniaxial stress a bar along the named direction with free sides, both by linear elasticity. Slopes are for the printed orientation under each equivalent plane or direction. The series takes at each sign the one that lowers the energy most, as if the defect could turn. Each charge is oriented and turned by itself, so the difference of two charges' printed slopes needn't be a level's. The values hold only for the printed form and its copies under the host's symmetry. Any form on an unlike site or along an unlike bond (basal instead of along c, or the reverse) wasn't strained, though it can lie close in energy and have slopes of the other sign.", "notes": ["By the search it can also take the charge +1, at which it wasn't strained."], "host_crystal": {"space_group": "P6_3mc", "a_b_c_Å": {"HSE06": [3.073, 3.073, 10.056], "DD-r²SCAN": [3.069, 3.069, 10.048], "r²SCAN": [3.078, 3.078, 10.077]}, "volume_per_atom_Å3": {"HSE06": 10.28, "DD-r²SCAN": 10.25, "r²SCAN": 10.33}, "bulk_modulus_GPa": {"HSE06": 233, "DD-r²SCAN": 235, "r²SCAN": 227}, "elastic_constants_in_HSE06_GPa": {"C11": 528, "C12": 115, "C13": 58, "C33": 577, "C44": 171, "C66": 207}, "band_gap_eV": {"HSE06": 3.15, "DD-r²SCAN": 3.51, "r²SCAN": 2.61}, "gap_under_pressure_meV_per_GPa": {"HSE06": 2.4, "DD-r²SCAN": 3.0, "r²SCAN": 2.2, "G₀W₀": 4.4}, "dipole_to_add_per_unit_charge_for_the_conduction_band_in_HSE06_eV": [-2.6, -2.6, 6.7, 0.0, 0.0, 0.0]}, "states": [{"charge": 0, "net_spin_μB": 2, "structure_in_HSE06": {"point_group_within_0.04_Å": "3m", "in_words": "One Hg has 4 C at 2.12 to 2.19 Å, and lies on a site of Si, which in the perfect crystal has 4 neighbours at a mean 1.89 Å. The largest moments, in μB, are 0.29 on C, 0.29 on C, 0.29 on C and 0.28 on Hg.", "nearest_atoms_Å": ["Hg 0.00 0.00 0.00", "C 0.00 0.00 2.12", "C -1.76 1.02 -0.81", "C 1.76 1.02 -0.81", "C 0.00 -2.03 -0.81"]}, "Bader_charges_and_volumes_in_HSE06": "Hg +0.44 e and 17.3 Å³; the perfect host's C -2.87 e and 16.3 Å³; the perfect host's Si +2.87 e and 4.3 Å³", "elastic_dipole_eV": {"HSE06": [12.6, 12.6, 21.8, 0.0, 0.0, 0.0], "DD-r²SCAN": [13.0, 13.0, 22.3, 0.0, 0.0, 0.0], "r²SCAN": [12.6, 12.6, 21.6, 0.0, 0.0, 0.0]}, "relaxation_volume_Å3": {"HSE06": 10.8, "DD-r²SCAN": 11.0, "r²SCAN": 11.0}, "slopes_of_the_formation_energy": {"meV_per_%_of_biaxial_strain": {"(0 0 1)": {"HSE06": -208, "DD-r²SCAN": -218, "r²SCAN": -213}}, "meV_per_%_of_strain_under_uniaxial_stress": {"[1 0 0], [1 1 0], [0 1 0]": {"HSE06": -82, "DD-r²SCAN": -87, "r²SCAN": -85}}}}, {"charge": -1, "net_spin_μB": 1, "structure_in_HSE06": {"point_group_within_0.04_Å": "m", "in_words": "One Hg has 4 C at 2.15 to 2.23 Å, and lies on a site of Si, which in the perfect crystal has 4 neighbours at a mean 1.89 Å. The largest moments, in μB, are 0.34 on C and 0.14 on Hg.", "nearest_atoms_Å": ["Hg 0.00 0.00 0.00", "C 1.77 -0.94 -0.76", "C -1.77 -0.94 -0.76", "C 0.00 0.06 2.15", "C 0.00 2.10 -0.76"]}, "Bader_charges_and_volumes_in_HSE06": "Hg +0.40 e and 17.3 Å³", "elastic_dipole_eV": {"HSE06": [17.2, 10.4, 21.9, 1.4, 0.0, 0.0], "DD-r²SCAN": [17.6, 10.9, 22.4, 1.5, 0.0, 0.0], "r²SCAN": [17.0, 10.0, 22.0, 1.1, 0.0, 0.0]}, "relaxation_volume_Å3": {"HSE06": 11.4, "DD-r²SCAN": 11.6, "r²SCAN": 11.6}, "relaxation_volume_with_the_Fermi_level_at_the_conduction_band_Å3": {"HSE06": 11.0, "DD-r²SCAN": 11.1, "r²SCAN": 11.2}, "slopes_of_the_formation_energy": {"meV_per_%_of_biaxial_strain": {"(0 0 1)": {"HSE06": -232, "DD-r²SCAN": -244, "r²SCAN": -231}}, "meV_per_%_of_strain_under_uniaxial_stress": {"[1 0 0]": {"HSE06": -133, "DD-r²SCAN": -138, "r²SCAN": -135}, "[1 1 0], [0 1 0]": {"HSE06": -71, "DD-r²SCAN": -77, "r²SCAN": -71}}}}, {"charge": -2, "net_spin_μB": 0, "structure_in_HSE06": {"point_group_within_0.1_Å": "3m", "in_words": "One Hg has 4 C at 2.17 Å, and lies on a site of Si, which in the perfect crystal has 4 neighbours at a mean 1.89 Å.", "nearest_atoms_Å": ["Hg 0.00 0.00 0.00", "C 1.77 -1.02 -0.73", "C 0.00 2.04 -0.73", "C -1.77 -1.02 -0.73", "C 0.00 0.00 2.17"]}, "Bader_charges_and_volumes_in_HSE06": "Hg +0.36 e and 17.3 Å³", "elastic_dipole_eV": {"HSE06": [14.7, 14.7, 23.4, 0.0, 0.0, 0.0], "DD-r²SCAN": [15.1, 15.1, 24.0, 0.0, 0.0, 0.0], "r²SCAN": [14.4, 14.4, 23.4, 0.0, 0.0, 0.0]}, "relaxation_volume_Å3": {"HSE06": 12.1, "DD-r²SCAN": 12.4, "r²SCAN": 12.3}, "relaxation_volume_with_the_Fermi_level_at_the_conduction_band_Å3": {"HSE06": 11.4, "DD-r²SCAN": 11.4, "r²SCAN": 11.6}, "slopes_of_the_formation_energy": {"meV_per_%_of_biaxial_strain": {"(0 0 1)": {"HSE06": -247, "DD-r²SCAN": -259, "r²SCAN": -246}}, "meV_per_%_of_strain_under_uniaxial_stress": {"[1 0 0], [1 1 0], [0 1 0]": {"HSE06": -98, "DD-r²SCAN": -103, "r²SCAN": -99}}}}], "levels": [{"transition": "(0/-1)", "above_the_valence_band_eV": {"HSE06": 1.16, "DD-r²SCAN": 1.33, "r²SCAN": 0.89}, "growth_of_its_distance_from_the_valence_band_meV_per_GPa": {"HSE06": 4, "DD-r²SCAN": 4, "r²SCAN": 3}, "growth_of_its_distance_from_the_conduction_band_meV_per_GPa": {"HSE06": -1, "DD-r²SCAN": -1, "r²SCAN": -1}}, {"transition": "(-1/-2)", "above_the_valence_band_eV": {"HSE06": 1.63, "DD-r²SCAN": 1.81, "r²SCAN": 1.36}, "growth_of_its_distance_from_the_valence_band_meV_per_GPa": {"HSE06": 5, "DD-r²SCAN": 5, "r²SCAN": 5}, "growth_of_its_distance_from_the_conduction_band_meV_per_GPa": {"HSE06": -2, "DD-r²SCAN": -2, "r²SCAN": -2}}], "agreement_of_the_methods": "Each of the defect's volumes and slopes has 3 methods. Of the 13 that aren't close to zero, they agree on every sign, and their range is a median 4% of the largest size. They agree on the order of the charges' volumes.", "series_in_HSE06": {"hydrostatic_pressure": {"volume_change_%": [-1.5, 0.0, 1.5], "pressure_GPa": [3.6, 0.0, -3.38], "band_gap_eV": [3.154, 3.146, 3.137], "charge_0": {"change_in_formation_energy_meV": [238, 0, -232], "mean_distance_from_Hg_to_its_4_nearest_C_Å": [2.159, 2.171, 2.183]}, "charge_-1": {"change_in_formation_energy_meV": [250, 0, -245], "mean_distance_from_Hg_to_its_4_nearest_C_Å": [2.158, 2.169, 2.18]}, "charge_-2": {"change_in_formation_energy_meV": [266, 0, -262], "mean_distance_from_Hg_to_its_4_nearest_C_Å": [2.158, 2.169, 2.18]}, "(0/-1)_above_the_valence_band_eV": [1.172, 1.159, 1.147], "(-1/-2)_above_the_valence_band_eV": [1.646, 1.63, 1.613]}, "biaxial_strain_on_(0 0 1)": {"strain_%": [-2.0, -1.0, 0.0, 1.0, 2.0], "stress_GPa": [-13.71, -6.58, 0.0, 6.06, 11.62], "volume_change_per_unit_strain": 1.8, "band_gap_eV": [2.986, 3.073, 3.146, 3.145, 3.042], "rise_of_the_valence_top_beyond_its_mean_slope_meV": [14, 3, 0, 62, 158], "charge_0": {"change_in_formation_energy_meV": [401, 205, 0, -211, -426], "mean_distance_from_Hg_to_its_4_nearest_C_Å": [2.143, 2.157, 2.171, 2.186, 2.201]}, "charge_-1": {"change_in_formation_energy_meV": [437, 225, 0, -296, -630], "mean_distance_from_Hg_to_its_4_nearest_C_Å": [2.142, 2.155, 2.169, 2.184, 2.198]}, "charge_-2": {"change_in_formation_energy_meV": [463, 239, 0, -371, -807], "mean_distance_from_Hg_to_its_4_nearest_C_Å": [2.144, 2.156, 2.169, 2.182, 2.196]}, "(0/-1)_above_the_valence_band_eV": [1.195, 1.18, 1.159, 1.074, 0.955], "(-1/-2)_above_the_valence_band_eV": [1.656, 1.644, 1.63, 1.555, 1.454]}, "uniaxial_stress_along_[1 0 0]_unless_another_is_named": {"strain_%": [-1.0, 0.0, 1.0], "stress_GPa": [-5.12, 0.0, 4.87], "volume_change_per_unit_strain": 0.71, "band_gap_eV": [3.04, 3.146, 3.068], "rise_of_the_valence_top_beyond_its_mean_slope_meV": [55, 0, 50], "charge_0": {"change_in_formation_energy_meV": [78, 0, -87], "mean_distance_from_Hg_to_its_4_nearest_C_Å": [2.165, 2.171, 2.177]}, "charge_-1": {"direction": ["[1 1 0]", null, "[1 0 0]"], "change_in_formation_energy_meV": [2, 0, -183], "mean_distance_from_Hg_to_its_4_nearest_C_Å": [2.162, 2.169, 2.174]}, "charge_-2": {"change_in_formation_energy_meV": [-15, 0, -199], "mean_distance_from_Hg_to_its_4_nearest_C_Å": [2.164, 2.169, 2.174]}, "(0/-1)_above_the_valence_band_eV": [1.083, 1.159, 1.063], "(-1/-2)_above_the_valence_band_eV": [1.613, 1.63, 1.614]}}, "run_times": ["HSE06 relaxation and search for lower states of the perfect supercell, in the DFT code (400 atoms): 36 s on one H200.", "HSE06 relaxation and search for lower states, in the DFT code, 3 runs (400 atoms): 32 to 40 s each on one H200.", "HSE06 relaxations and searches for lower states under strain of the perfect supercell, in the DFT code, 3 runs (400 atoms): 63 to 113 s each on one H200.", "HSE06 relaxations and searches for lower states under strain, in the DFT code, 3 runs (400 atoms): 182 to 215 s each on one H200.", "HSE06 relaxations and searches for lower states under strain of the perfect supercell, in the DFT code (400 atoms): 61 s on one H100.", "DD-r²SCAN relaxation and search for lower states of the perfect supercell, in the DFT code (400 atoms): 45 s on one H100.", "DD-r²SCAN relaxation and search for lower states, in the DFT code, 3 runs (400 atoms): 39 to 48 s each on one H200.", "r²SCAN relaxation and search for lower states of the perfect supercell, in the DFT code (400 atoms): 122 s on 16 vCPUs (AMD EPYC).", "r²SCAN relaxation and search for lower states, in the DFT code, 3 runs (400 atoms): 142 to 223 s each on 16 vCPUs (AMD EPYC, Intel Xeon)."]}